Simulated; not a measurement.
{"formula": "Sr3GaRhO6", "space_group": "R-3c", "property": "infrared spectrum", "method": {"name": "r²SCAN, from the harmonic vibrations at Γ and the Born charges", "program": "dft", "known_error": "In our tests of r²SCAN on 200 measured infrared and Raman lines of 41 crystals, half of the frequencies were within 1.6% and nine in ten within 7%, soft ones worst, but no intensity was compared with a measurement."}, "notes": ["By symmetry, the optical modes are 4A1g + 10Eg, seen in Raman spectra alone; 6A2u + 11Eu, seen in infrared spectra alone; and 5A1u + 6A2g, seen in neither.", "Only a few kinds of bond are examined in naming a mode's motion, so it may also stretch others.", "The lines are at their harmonic, transverse frequencies. Stability away from Γ wasn't calculated. Intensities are areas, averaged over directions and for a mole of the formula as it's written. A relative one has the largest as 100, and is null where symmetry forbids the line. Brackets give the direction of the field that is absorbed. Only the main shares of the kinetic energy are given.", "The remaining notes are on the crystal's structure and ground state.", "In our tests on compounds of Rh, Ir, Pd, Pt or Au with oxygen or a halogen, the gap in r²SCAN was typically 30 to 50% narrower than HSE06's, which may itself be too wide."], "caution": "Some of these results are doubtful; see the notes after them.", "values": {"infrared_active_lines": 17, "strongest_line_cm-1": 570, "its_intensity_km_per_mol": 1430, "total_intensity_km_per_mol": 6261, "highest_polar_longitudinal_frequency_cm-1": 640, "lines": [{"frequency_cm-1": 111, "symmetry": "A2g", "relative_intensity": null, "raman_active": false, "kinetic_energy": "Sr 96%"}, {"frequency_cm-1": 113, "symmetry": "Eg", "relative_intensity": null, "raman_active": true, "kinetic_energy": "Sr 93%"}, {"frequency_cm-1": 119, "symmetry": "A2u (∥ c)", "relative_intensity": 6, "raman_active": false, "kinetic_energy": "Sr 60%, Ga 19%"}, {"frequency_cm-1": 120, "symmetry": "Eu (⊥ c)", "relative_intensity": 0, "raman_active": false, "kinetic_energy": "Sr 95%"}, {"frequency_cm-1": 124, "symmetry": "Eg", "relative_intensity": null, "raman_active": true, "kinetic_energy": "Sr 56%, Ga 27%, O 18%"}, {"frequency_cm-1": 130, "symmetry": "A1g", "relative_intensity": null, "raman_active": true, "kinetic_energy": "Sr 97%"}, {"frequency_cm-1": 130, "symmetry": "A2u (∥ c)", "relative_intensity": 3, "raman_active": false, "kinetic_energy": "Sr 87%"}, {"frequency_cm-1": 151, "symmetry": "Eu (⊥ c)", "relative_intensity": 0, "raman_active": false, "kinetic_energy": "Sr 45%, Rh 41%"}, {"frequency_cm-1": 164, "symmetry": "A2g", "relative_intensity": null, "raman_active": false, "kinetic_energy": "Sr 86%"}, {"frequency_cm-1": 168, "symmetry": "Eg", "relative_intensity": null, "raman_active": true, "kinetic_energy": "Sr 61%, Ga 30%"}, {"frequency_cm-1": 175, "symmetry": "Eu (⊥ c)", "relative_intensity": 3, "raman_active": false, "kinetic_energy": "Sr 39%, Rh 34%, O 19%"}, {"frequency_cm-1": 183, "symmetry": "A1u", "relative_intensity": null, "raman_active": false, "kinetic_energy": "Sr 94%"}, {"frequency_cm-1": 187, "symmetry": "Eu (⊥ c)", "relative_intensity": 82, "raman_active": false, "kinetic_energy": "Sr 47%, Rh 33%, O 19%"}, {"frequency_cm-1": 188, "symmetry": "Eg", "relative_intensity": null, "raman_active": true, "kinetic_energy": "O 59%, Sr 32%"}, {"frequency_cm-1": 195, "symmetry": "Eu (⊥ c)", "relative_intensity": 3, "raman_active": false, "kinetic_energy": "Ga 73%"}, {"frequency_cm-1": 206, "symmetry": "Eg", "relative_intensity": null, "raman_active": true, "kinetic_energy": "O 55%, Sr 42%"}, {"frequency_cm-1": 228, "symmetry": "A2g", "relative_intensity": null, "raman_active": false, "kinetic_energy": "O 78%, Ga 21%"}, {"frequency_cm-1": 228, "symmetry": "A1g", "relative_intensity": null, "raman_active": true, "kinetic_energy": "O 97%"}, {"frequency_cm-1": 246, "symmetry": "A2g", "relative_intensity": null, "raman_active": false, "kinetic_energy": "Ga 49%, O 36%"}, {"frequency_cm-1": 254, "symmetry": "A1u", "relative_intensity": null, "raman_active": false, "kinetic_energy": "Rh 65%, O 31%"}, {"frequency_cm-1": 269, "symmetry": "A2u (∥ c)", "relative_intensity": 37, "raman_active": false, "kinetic_energy": "O 63%, Ga 32%"}, {"frequency_cm-1": 273, "symmetry": "Eg", "relative_intensity": null, "raman_active": true, "kinetic_energy": "O 59%, Ga 27%", "motion": "stretches Ga–O"}, {"frequency_cm-1": 275, "symmetry": "A2u (∥ c)", "relative_intensity": 45, "raman_active": false, "kinetic_energy": "O 59%, Ga 33%"}, {"frequency_cm-1": 275, "symmetry": "Eu (⊥ c)", "relative_intensity": 0, "raman_active": false, "kinetic_energy": "O 89%", "motion": "stretches Ga–O"}, {"frequency_cm-1": 288, "symmetry": "A1u", "relative_intensity": null, "raman_active": false, "kinetic_energy": "O 93%"}, {"frequency_cm-1": 336, "symmetry": "Eu (⊥ c)", "relative_intensity": 45, "raman_active": false, "kinetic_energy": "O 84%", "motion": "stretches Ga–O"}, {"frequency_cm-1": 368, "symmetry": "Eg", "relative_intensity": null, "raman_active": true, "kinetic_energy": "O 98%"}, {"frequency_cm-1": 372, "symmetry": "A2g", "relative_intensity": null, "raman_active": false, "kinetic_energy": "O 85%", "motion": "stretches Ga–O"}, {"frequency_cm-1": 399, "symmetry": "Eg", "relative_intensity": null, "raman_active": true, "kinetic_energy": "O 98%"}, {"frequency_cm-1": 400, "symmetry": "Eu (⊥ c)", "relative_intensity": 3, "raman_active": false, "kinetic_energy": "O 93%"}, {"frequency_cm-1": 412, "symmetry": "Eu (⊥ c)", "relative_intensity": 14, "raman_active": false, "kinetic_energy": "O 93%"}, {"frequency_cm-1": 436, "symmetry": "A2u (∥ c)", "relative_intensity": 35, "raman_active": false, "kinetic_energy": "O 69%, Rh 31%"}, {"frequency_cm-1": 460, "symmetry": "A1g", "relative_intensity": null, "raman_active": true, "kinetic_energy": "O 100%", "motion": "stretches Ga–O"}, {"frequency_cm-1": 514, "symmetry": "A1u", "relative_intensity": null, "raman_active": false, "kinetic_energy": "O 86%", "motion": "stretches Ga–O"}, {"frequency_cm-1": 515, "symmetry": "A2u (∥ c)", "relative_intensity": 57, "raman_active": false, "kinetic_energy": "O 80%, Rh 18%", "motion": "stretches Rh–O"}, {"frequency_cm-1": 520, "symmetry": "Eu (⊥ c)", "relative_intensity": 5, "raman_active": false, "kinetic_energy": "O 81%, Rh 19%", "motion": "stretches Rh–O"}, {"frequency_cm-1": 555, "symmetry": "A1u", "relative_intensity": null, "raman_active": false, "kinetic_energy": "O 89%", "motion": "stretches Rh–O"}, {"frequency_cm-1": 565, "symmetry": "Eg", "relative_intensity": null, "raman_active": true, "kinetic_energy": "O 100%", "motion": "stretches Rh–O"}, {"frequency_cm-1": 570, "symmetry": "Eu (⊥ c)", "relative_intensity": 100, "raman_active": false, "kinetic_energy": "O 86%", "motion": "stretches Rh–O"}, {"frequency_cm-1": 598, "symmetry": "Eg", "relative_intensity": null, "raman_active": true, "kinetic_energy": "O 100%", "motion": "stretches Rh–O"}, {"frequency_cm-1": 603, "symmetry": "A2g", "relative_intensity": null, "raman_active": false, "kinetic_energy": "O 99%", "motion": "stretches Rh–O"}, {"frequency_cm-1": 626, "symmetry": "A1g", "relative_intensity": null, "raman_active": true, "kinetic_energy": "O 100%", "motion": "stretches Rh–O"}]}, "structure": {"cell": {"a": 9.548, "c": 11.073}, "sites": [["Sr", "18e", 0.3707, 0, 0.25], ["Ga", "6a", 0, 0, 0.25], ["Rh", "6b", 0, 0, 0], ["O", "36f", 0.0196, 0.1681, 0.3765]], "relaxed_in": "r²SCAN", "starting_structure": "a guess, made by putting other elements into another crystal's structure, and relaxing or resizing it with learned potentials"}, "ground_state": {"method": "r²SCAN", "program": "dft", "energy_above_hull_meV_per_atom": 0, "magnetic_order": "none"}, "notes_on_the_results": {"notes": ["The second strongest line, at 187 cm⁻¹, is 82% as strong as the strongest, so a small error could make them change places.", "The Born charges, as means over directions and each element's atoms, are 2.65 for Sr, 2.95 for Ga, 1.52 for Rh and −2.07 for O. A line's dipole needn't follow from the mean Born charges, since their principal values run from 2.06 to 4.73 for Ga, from 1.02 to 2.53 for Rh and from −2.79 to −1.44 for O."]}, "run_times": {"this_property": ["r²SCAN DFPT Γ-point phonons, permittivity and Born charges with their ground state (22 atoms, 54 k-points, further k-points of its own for the field's response): 61 s on 16 vCPUs (AMD EPYC)."]}}